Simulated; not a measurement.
{"series": "Wet etching by HF with H₃O⁺, with 3 further water molecules: Si–NH₂, with NH₂ or NHSiH₃ on the centre", "what_changes": "the number of NHSiH₃ groups on the centre", "about": "These values are gathered from the members' own records, and the series may have further members that aren't given here. A pair of members is compared in the methods that have both. The methods disagree on it if two put it in opposite orders, each by more than any stated margin, and it's otherwise too close to tell if one is within that margin. Signs are counted likewise. A percentage is null where the mean size is within the margin. Agreement between methods doesn't show that they're right.", "quantities": [{"quantity": "the free-energy barrier at 25 °C, in kJ/mol, as the largest rise from the separate reactants, their complex or an intermediate", "methods_and_checks": ["Each cluster is a free molecule, whose name gives the bond that breaks after a dash, or as atoms 1 and 2 of its SMILES, and one step's rate isn't a film's etch rate. The functionals' values are def2-TZVPD single points by PySCF 2.15.1, in SMD water unless another continuum is named, on B3LYP-D4's structures, which a learned potential proposed, and with B3LYP-D4's vibrations. Any CCSD(T) is Psi4 1.11's DLPNO, with MP2's correction to the basis limit and ωB97M-V's solvation. The separate reactants are the cluster alone, and the etchant with its waters, each at 1 mol/L but for water, which is pure. Every method's barrier is along the path whose top is the lowest found by ωB97M-V, though it may start from a minimum beside that path, and every method's highest free energy is on that same path, which needn't be the lowest by the other methods. These calculations missed their check against measurements. ωB97M-V's barriers are 13 kJ/mol (17%) off on average for molecules in water, and order 49 of 53 clearly different pairs rightly, but its differences are about as far off as the measured ones are large. Against films' etch rates it's 27 kJ/mol (30%) off for Si, Ge and their compounds, and 44 (54%) too low for metals' oxides. It orders only 24 of 35 clear pairs of films rightly, and wrongly makes nitride faster than silica in dilute HF, and Ge slower than Si in H₂O₂.", "The etchant's parts start together, and the cost of bringing them together from a dilute bath is left out."], "members": [{"member": "Si(NH₂)₃–NH₂", "note": "Associative. Its zero leaves out the coming together of HF and H₃O⁺ from a dilute bath, whose free energy is +21 kJ/mol by ωB97M-V at 1 mol/L, from three waters round each.", "ωB97M-V": 28.9, "PBE0-D3(BJ)": 38.2, "r²SCAN-D4": 33.8, "LC-ωPBE-D3(BJ)": 34.6, "CCSD(T)": 30.3, "ωB97M-V in C-PCM": 34.9}, {"member": "Si(NHSiH₃)(NH₂)₂–NH₂", "note": "Associative. Its zero leaves out the coming together of HF and H₃O⁺ from a dilute bath, whose free energy is +21 kJ/mol by ωB97M-V at 1 mol/L, from three waters round each.", "ωB97M-V": 31.0, "PBE0-D3(BJ)": 35.6, "r²SCAN-D4": 33.4, "LC-ωPBE-D3(BJ)": 37.8, "ωB97M-V in C-PCM": 31.8}, {"member": "Si(NHSiH₃)₂(NH₂)–NH₂", "note": "Associative. Its zero leaves out the coming together of HF and H₃O⁺ from a dilute bath, whose free energy is +21 kJ/mol by ωB97M-V at 1 mol/L, from three waters round each. Its record lists a doubt.", "ωB97M-V": 34.4, "PBE0-D3(BJ)": 38.9, "r²SCAN-D4": 38.0, "LC-ωPBE-D3(BJ)": 41.1, "CCSD(T)": 36.6, "ωB97M-V in C-PCM": 27.5}, {"member": "Si(NHSiH₃)₃–NH₂", "note": "Associative. Its zero leaves out the coming together of HF and H₃O⁺ from a dilute bath, whose free energy is +21 kJ/mol by ωB97M-V at 1 mol/L, from three waters round each. Its record lists a doubt.", "ωB97M-V": 40.6, "PBE0-D3(BJ)": 41.3, "r²SCAN-D4": 44.1, "LC-ωPBE-D3(BJ)": 46.2, "ωB97M-V in C-PCM": 34.2}], "agreement": {"margin": 4.0, "all methods": {"on_each_member's_sign": {"agree": 4, "disagree": 0}, "on_each_pair's_order": {"agree": 0, "disagree": 2, "too_close_to_tell": 4}}, "PBE0-D3(BJ) against ωB97M-V": {"on_each_member's_sign": {"agree": 4, "disagree": 0}, "on_each_pair's_order": {"agree": 1, "disagree": 0, "too_close_to_tell": 5}, "mean_difference": 4.78, "mean_absolute_difference_as_percent_of_the_mean_size": 14.2, "mean_absolute_difference_in_changes_between_members_as_percent_of_their_mean_size": 67.3}, "r²SCAN-D4 against ωB97M-V": {"on_each_member's_sign": {"agree": 4, "disagree": 0}, "on_each_pair's_order": {"agree": 4, "disagree": 0, "too_close_to_tell": 2}, "mean_difference": 3.6, "mean_absolute_difference_as_percent_of_the_mean_size": 10.7, "mean_absolute_difference_in_changes_between_members_as_percent_of_their_mean_size": 19.7}, "LC-ωPBE-D3(BJ) against ωB97M-V": {"on_each_member's_sign": {"agree": 4, "disagree": 0}, "on_each_pair's_order": {"agree": 4, "disagree": 0, "too_close_to_tell": 2}, "mean_difference": 6.2, "mean_absolute_difference_as_percent_of_the_mean_size": 18.4, "mean_absolute_difference_in_changes_between_members_as_percent_of_their_mean_size": 11.9}, "ωB97M-V in C-PCM against ωB97M-V": {"on_each_member's_sign": {"agree": 4, "disagree": 0}, "on_each_pair's_order": {"agree": 1, "disagree": 1, "too_close_to_tell": 4}, "mean_difference": -1.62, "mean_absolute_difference_as_percent_of_the_mean_size": 14.9, "mean_absolute_difference_in_changes_between_members_as_percent_of_their_mean_size": 119.2}, "CCSD(T) against ωB97M-V": {"on_each_member's_sign": {"agree": 2, "disagree": 0}, "on_each_pair's_order": {"agree": 1, "disagree": 0}, "mean_difference": 1.8, "mean_absolute_difference_as_percent_of_the_mean_size": 5.7, "mean_absolute_difference_in_changes_between_members_as_percent_of_their_mean_size": 14.5}}}, {"quantity": "the path's highest free energy above the separate reactants at 25 °C, in kJ/mol", "methods_and_checks": ["Each cluster is a free molecule, whose name gives the bond that breaks after a dash, or as atoms 1 and 2 of its SMILES, and one step's rate isn't a film's etch rate. The functionals' values are def2-TZVPD single points by PySCF 2.15.1, in SMD water unless another continuum is named, on B3LYP-D4's structures, which a learned potential proposed, and with B3LYP-D4's vibrations. Any CCSD(T) is Psi4 1.11's DLPNO, with MP2's correction to the basis limit and ωB97M-V's solvation. The separate reactants are the cluster alone, and the etchant with its waters, each at 1 mol/L but for water, which is pure. Every method's barrier is along the path whose top is the lowest found by ωB97M-V, though it may start from a minimum beside that path, and every method's highest free energy is on that same path, which needn't be the lowest by the other methods. These calculations missed their check against measurements. ωB97M-V's barriers are 13 kJ/mol (17%) off on average for molecules in water, and order 49 of 53 clearly different pairs rightly, but its differences are about as far off as the measured ones are large. Against films' etch rates it's 27 kJ/mol (30%) off for Si, Ge and their compounds, and 44 (54%) too low for metals' oxides. It orders only 24 of 35 clear pairs of films rightly, and wrongly makes nitride faster than silica in dilute HF, and Ge slower than Si in H₂O₂.", "The etchant's parts start together, and the cost of bringing them together from a dilute bath is left out."], "members": [{"member": "Si(NH₂)₃–NH₂", "ωB97M-V": -36.5, "PBE0-D3(BJ)": -38.3, "r²SCAN-D4": -37.7, "LC-ωPBE-D3(BJ)": -40.9, "CCSD(T)": -31.7, "ωB97M-V in C-PCM": -41.4}, {"member": "Si(NHSiH₃)(NH₂)₂–NH₂", "ωB97M-V": -27.5, "PBE0-D3(BJ)": -24.0, "r²SCAN-D4": -23.5, "LC-ωPBE-D3(BJ)": -30.1, "ωB97M-V in C-PCM": -32.6}, {"member": "Si(NHSiH₃)₂(NH₂)–NH₂", "ωB97M-V": -15.2, "PBE0-D3(BJ)": -12.2, "r²SCAN-D4": -14.3, "LC-ωPBE-D3(BJ)": -15.8, "ωB97M-V in C-PCM": -17.0}, {"member": "Si(NHSiH₃)₃–NH₂", "ωB97M-V": -7.2, "PBE0-D3(BJ)": -1.1, "r²SCAN-D4": -5.3, "LC-ωPBE-D3(BJ)": -4.4, "ωB97M-V in C-PCM": -5.5}]}]}